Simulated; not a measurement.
{"material": "P2₁2₁2₁ As₂O₅(100) on I-42d ZnSnAs₂(100)", "family": "junctions of semiconductors and insulators", "design": {"substrate": "ZnSnAs2", "film": "As2O5", "fit": 1}, "method": "One abrupt interface between two stoichiometric slabs in vacuum, at 0 K, with the film strained to the substrate. Indices are on the axes of each space group's standard setting. Each crystal was relaxed beforehand in r²SCAN+rVV10 in VASP. The learned potential PET-MAD ranked its faces and endings, and with D3 chose the arrangement, and but for magnetic metals and some other magnets set the film's thinning and inner displacements and each slab's far face, which DFT holds as they are. r²SCAN+rVV10 in our DFT code (PAW, 480 eV, dipole correction) relaxed up to 6 Å on each side of the interface, and the same atoms of each slab alone, for up to three pairs of endings. The values are those of the pair with the highest work of separation less the cost of its two cuts, which is the potential's less what the bare slabs gain in DFT. Band edges are those of the unstrained bulk crystals in HSE06, plus any spin–orbit shift from r²SCAN in VASP, lined up by the atoms' potentials in each slab's middle, and followed to the interface along any field there.", "check_against_measurements": {"summary": "The valence offsets were compared with published measurements on 103 pairs, whatever face was measured, and the conduction offsets on 40, many of them derived from measured gaps. They were 0.91 and 0.93 eV off (root mean square). Half of the valence offsets were within 0.38 eV, but 19 missed by over 1 eV, and the worst by 3.9 eV. Sorted afterwards, those with a face that is said to be made neutral by a partly filled plane, or with a warning of a field, did no better than predicting no change, and those with a gap of over 6 eV were about 1.2 eV off. The work and the dipole are unchecked. About a fifth of the library was added after this comparison: most of its magnets, ordered alloys and semimetals, every crystal of over 24 atoms, and those with Pr, Nd or a noble gas.", "properties": {"valence offset": {"bar": "missed, with a mean error in a change of 0.92 eV, against a bar of 0.35 and 1.76 for predicting no change", "least_change_taken_as_resolved": "0.95 eV"}, "conduction offset": {"bar": "missed, with a mean error in a change of 0.70 eV, against a bar of 0.35 and 1.42 for predicting no change", "least_change_taken_as_resolved": "0.95 eV"}}}, "warnings": ["Only those faces of As₂O₅ that have small cells were tried, so it may have one of lower energy.", "Nothing tests how far the two crystals would react in time, or whether this interface could be grown. Other faces, endings or oxygen contents can give very different values."], "caution": "Some of these results are doubtful; see the notes after them.", "substrate": {"formula": "ZnSnAs2", "space_group": "I-42d", "lattice_lengths_A": [5.851, 5.851, 11.709], "face": "(100)", "cells_in_the_ending": 1, "outer_planes_before_relaxing": "ZnSn, As₄ at 1.5 Å, Zn₂Sn₂ at 2.9 Å (the cut goes through a plane of Zn₂Sn₂, and leaves it partly filled, with ZnSn)", "on_the_relaxed_bare_face": "each element's outermost atom lies at a depth of 0.0 Å for Sn, 1.5 Å for Zn and 1.7 Å for As", "hse06_gap_eV": 0.64, "r2scan_rvv10_gap_without_spin_orbit_coupling_eV": 0.35, "spin_orbit_coupling_included": true, "bare_ionisation_energy_eV": 4.39, "bare_electron_affinity_eV": 3.75}, "film": {"formula": "As2O5", "space_group": "P2_12_12_1", "lattice_lengths_A": [4.635, 8.477, 8.655], "face": "(100)", "cells_in_the_ending": 1, "outer_planes_before_relaxing": "O, O₂ at 0.8 Å, As₂O at 1.2 Å, O at 1.4 Å (the cut goes through a plane of As₂O₃, and leaves it partly filled, with As₂O₂)", "on_the_relaxed_bare_face": "each element's outermost atom lies at a depth of 0.0 Å for O and 1.2 Å for As", "note": "The lattice lengths are the unstrained crystal's, and the bare levels the strained film's.", "hse06_gap_eV": 3.79, "r2scan_rvv10_gap_without_spin_orbit_coupling_eV": 2.52, "spin_orbit_coupling_included": true, "bare_ionisation_energy_eV": 9.66, "bare_electron_affinity_eV": 5.87}, "fit": "2 cells of As₂O₅(100) on 2 of ZnSnAs₂(100), with [01-1] along [010], in 137.0 Å² and 352 atoms; the film is strained by −2.4% and −4.4% in the plane and +3.0% along its normal", "values": {"valence_offset_eV": -4.01, "conduction_offset_eV": -0.86, "work_of_separation_J_per_m2": 1.61, "shortest_distance_across_A": 1.96, "interface_dipole_eV": 1.26, "alignment": "a broken gap (type III), with the lower conduction edge in As₂O₅ and the higher valence edge in ZnSnAs₂"}, "standard_errors": {"valence_offset_eV": 0.2, "conduction_offset_eV": 0.2, "interface_dipole_eV": 0.2}, "definitions": {"valence_offset_eV": "The film's valence edge less the substrate's.", "conduction_offset_eV": "The film's conduction edge less the substrate's.", "work_of_separation_J_per_m2": "The energy to part the interface into two relaxed slabs, with the film still strained.", "shortest_distance_across_A": "The shortest distance between an atom of the substrate and one of the film.", "interface_dipole_eV": "How far joining raises the film's levels against the substrate's, from where a common vacuum level puts them.", "standard_errors": "Rough allowances for tied endings, a field in a slab, charge in r²SCAN's bands or a semimetal's gap on the k-mesh. They aren't statistical, and leave out the method's own error."}, "search": ["the learned potential PET-MAD, with D3's dispersion, relaxed 96 placings of 6 pairs of endings, and has a work of separation of 1.72 J/m² for this one", "ZnSnAs₂ ends, before relaxing and in one cell of its face, in ZnSn, As₄ at 1.5 Å, Zn₂Sn₂ at 2.9 Å (the cut goes through a plane of Zn₂Sn₂, and leaves it partly filled, with ZnSn)", "As₂O₅ ends, before relaxing and in one cell of its face, in O, O₂ at 0.8 Å, As₂O at 1.2 Å, O at 1.4 Å (the cut goes through a plane of As₂O₃, and leaves it partly filled, with As₂O₂)", "As₂O₅ is chiral, and the search may have laid it in either hand"], "other_endings": ["in the same DFT with ZnSnAs₂ ending in As₂, Zn₂Sn₂ at 1.6 Å, As₄ at 3.1 Å (the cut goes through a plane of As₄, and leaves it partly filled, with As₂), which ranks 0.33 J/m² behind: valence offset −3.71 eV, conduction offset −0.57 eV, dipole +0.93 eV and work of separation 1.19 J/m², with a bare ionisation energy of 5.02 eV for ZnSnAs₂ and O–As nearest across (its joined cell's furthest atom, of O, moved 1.80 Å; less sure, for charge in r²SCAN's own bands, a rearranged joined cell and the start of a reaction or of mixing)", "in the same DFT with As₂O₅ ending in AsO, AsO₂ at 1.2 Å, O at 1.4 Å, O at 1.8 Å (the cut goes through a plane of As₂O₃, and leaves it partly filled, with AsO), which ranks 0.35 J/m² behind: valence offset −3.15 eV, conduction offset −0.01 eV, dipole +1.28 eV and work of separation 1.40 J/m², with a bare ionisation energy of 8.82 eV for As₂O₅ and O–As nearest across (its joined cell's furthest atom, of Sn, moved 1.91 Å; less sure, for a rearranged joined cell and the start of a reaction or of mixing)"], "bonding": "shortest distance across 1.96 Å (O–Zn, the film's atom first); contacts within 1.17 times their covalent radii and 0.7 Å of both atoms' shortest: O–Zn 2.9 per nm² at 1.96–2.03 Å, O–Sn 2.9 per nm² at 2.06–2.14 Å", "structure": {"cell_A": [[11.701, 0.0, 0.0], [0.0, 11.709, 0.0], [0.0, 0.0, 60.48]], "symbols": "Zn Sn As As As As Zn Zn Sn Sn As As As As Zn Zn Sn Sn As As As As Zn Zn Sn Sn As As As As Zn Zn Sn Sn As As As As Zn Zn Sn Sn As As As As Zn Zn Sn Sn As As As As Zn Zn Sn Sn As As As As Zn Sn Zn Sn As As As As Zn Zn Sn Sn As As As As Zn Zn Sn Sn As As As As Zn Zn Sn Sn As As As As Zn Zn Sn Sn As As As As Zn Zn Sn Sn As As As As Zn Zn Sn Sn As As As As Zn Zn Sn Sn As As As As Zn Sn O O O As As O O O O As As O O O O O O As As O O O O As As O O O O O O As As O O O O As As O O O O O O As As O O O O As As O O O O O O As As O O O O As As O O O O O O As As O O O O As As O O O O O O As As O O O O As As O O O O O O As As O O O O As As O O O O O O As As O O O O As As O O O O O O As As O O O O As As O O O O O O As As O O O O As As O O O O O O As As O O O O As As O O O O O O As As O O O O As As O O O O O O As As O O O O As As O O O O O O As As O O O O As As O O O O O O As As O O O O As As O O O", "substrate_atoms": 128, "positions_from_the_learned_potential_A": [[11.69, 0.04, 9.48], [11.22, 6.29, 7.82], [4.2, 10.08, 9.62], [1.63, 1.67, 9.6], [0.97, 6.69, 10.0], [4.99, 4.96, 10.02], [3.01, 5.8, 11.3], [0.17, 2.83, 11.2], [2.87, 0.05, 11.23], [11.61, 8.78, 11.31], [1.5, 4.37, 12.61], [4.19, 7.33, 12.8], [4.54, 1.49, 12.7], [1.46, 10.22, 12.87], [0.0, 0.0, 14.2], [2.93, 8.78, 14.2], [0.0, 5.85, 14.2], [2.93, 2.93, 14.2], [4.39, 10.25, 15.53], [1.32, 1.46, 15.67], [1.6, 7.32, 15.67], [4.39, 4.39, 15.8], [2.93, 5.85, 17.13], [0.0, 2.93, 17.13], [2.93, 0.0, 17.13], [0.0, 8.78, 17.13], [1.46, 4.39, 18.45], [4.25, 7.32, 18.59], [4.53, 1.46, 18.59], [1.46, 10.25, 18.73], [0.0, 0.0, 20.05], [2.93, 8.78, 20.05], [0.0, 5.85, 20.05], [2.93, 2.93, 20.05], [4.39, 10.25, 21.38], [1.32, 1.46, 21.52], [1.6, 7.32, 21.52], [4.39, 4.39, 21.65], [2.93, 5.85, 22.98], [0.0, 2.93, 22.98], [2.93, 0.0, 22.98], [0.0, 8.78, 22.98], [1.46, 4.39, 24.3], [4.25, 7.32, 24.44], [4.53, 1.46, 24.44], [1.46, 10.25, 24.58], [0.0, 0.0, 25.9], [2.93, 8.78, 25.9], [0.0, 5.85, 25.9], [2.93, 2.93, 25.9], [4.41, 10.25, 27.23], [1.28, 1.46, 27.25], [1.56, 7.27, 27.49], [4.4, 4.4, 27.48], [3.08, 5.9, 28.97], [0.11, 2.85, 28.88], [2.79, 11.66, 28.76], [11.61, 8.85, 28.89], [2.17, 3.71, 30.12], [4.51, 7.18, 30.42], [4.03, 1.97, 29.94], [1.27, 10.42, 30.49], [3.23, 9.09, 31.06], [2.79, 2.27, 32.28], [5.84, 0.04, 9.48], [5.37, 6.29, 7.82], [10.06, 10.08, 9.62], [7.48, 1.67, 9.6], [6.82, 6.69, 10.0], [10.84, 4.96, 10.02], [8.87, 5.8, 11.3], [6.02, 2.83, 11.2], [8.72, 0.05, 11.23], [5.76, 8.78, 11.31], [7.35, 4.37, 12.61], [10.04, 7.33, 12.8], [10.39, 1.49, 12.7], [7.31, 10.22, 12.87], [5.85, 0.0, 14.2], [8.78, 8.78, 14.2], [5.85, 5.85, 14.2], [8.78, 2.93, 14.2], [10.24, 10.25, 15.53], [7.18, 1.46, 15.67], [7.45, 7.32, 15.67], [10.24, 4.39, 15.8], [8.78, 5.85, 17.13], [5.85, 2.93, 17.13], [8.78, 0.0, 17.13], [5.85, 8.78, 17.13], [7.31, 4.39, 18.45], [10.1, 7.32, 18.59], [10.38, 1.46, 18.59], [7.31, 10.25, 18.73], [5.85, 0.0, 20.05], [8.78, 8.78, 20.05], [5.85, 5.85, 20.05], [8.78, 2.93, 20.05], [10.24, 10.25, 21.38], [7.18, 1.46, 21.52], [7.45, 7.32, 21.52], [10.24, 4.39, 21.65], [8.78, 5.85, 22.98], [5.85, 2.93, 22.98], [8.78, 0.0, 22.98], [5.85, 8.78, 22.98], [7.31, 4.39, 24.3], [10.1, 7.32, 24.44], [10.38, 1.46, 24.44], [7.31, 10.25, 24.58], [5.85, 0.0, 25.9], [8.78, 8.78, 25.9], [5.85, 5.85, 25.9], [8.78, 2.93, 25.9], [10.28, 10.24, 27.11], [7.18, 1.44, 27.4], [7.44, 7.3, 27.27], [10.27, 4.42, 27.59], [8.59, 5.85, 28.86], [6.05, 3.1, 28.8], [8.91, 11.69, 28.79], [5.85, 8.68, 28.83], [7.0, 4.69, 30.38], [9.42, 7.9, 30.14], [10.56, 1.31, 30.38], [7.81, 9.78, 30.3], [8.8, 7.93, 32.5], [8.97, 3.25, 30.94], [11.54, 8.38, 52.66], [8.29, 1.5, 51.91], [10.3, 11.4, 51.74], [8.49, 7.85, 51.45], [6.77, 2.4, 51.47], [3.66, 8.05, 51.53], [7.67, 3.76, 50.85], [8.3, 9.54, 50.88], [9.69, 7.26, 50.33], [9.61, 10.64, 50.52], [3.36, 9.08, 50.09], [7.08, 7.25, 50.42], [6.31, 1.57, 50.04], [10.84, 9.63, 49.81], [5.18, 9.18, 49.86], [9.12, 4.84, 49.43], [8.75, 11.44, 49.24], [10.71, 8.01, 49.08], [6.15, 7.92, 49.19], [8.76, 2.29, 48.75], [5.15, 6.61, 48.83], [10.92, 6.41, 48.17], [9.31, 8.53, 48.06], [9.61, 5.4, 47.9], [9.42, 0.79, 47.93], [0.13, 8.7, 47.81], [6.83, 8.49, 47.77], [8.16, 6.21, 47.53], [7.78, 0.6, 47.14], [10.08, 11.08, 47.03], [4.41, 10.14, 46.86], [8.32, 7.86, 46.75], [6.91, 2.0, 46.7], [4.22, 7.61, 46.52], [7.92, 3.3, 46.38], [8.13, 9.45, 45.92], [9.65, 7.25, 45.72], [9.46, 10.45, 45.6], [3.67, 9.01, 45.55], [7.11, 7.12, 45.54], [6.24, 1.44, 45.28], [10.8, 9.52, 45.12], [5.34, 9.23, 44.82], [8.9, 4.64, 44.66], [8.75, 11.39, 44.42], [10.63, 7.88, 44.35], [6.21, 7.86, 44.34], [8.87, 2.23, 44.15], [5.18, 6.57, 43.99], [10.81, 6.27, 43.54], [9.3, 8.48, 43.33], [9.48, 5.27, 43.21], [9.43, 0.86, 43.17], [0.13, 8.61, 43.14], [6.86, 8.43, 42.9], [8.14, 6.2, 42.74], [7.76, 0.64, 42.43], [10.05, 11.08, 42.26], [4.34, 10.19, 42.03], [8.32, 7.84, 41.96], [6.89, 2.01, 41.94], [4.23, 7.64, 41.76], [7.92, 3.3, 41.6], [8.13, 9.45, 41.15], [9.65, 7.25, 40.94], [9.46, 10.45, 40.82], [3.67, 9.01, 40.78], [7.11, 7.12, 40.76], [6.24, 1.44, 40.5], [10.8, 9.52, 40.35], [5.34, 9.23, 40.04], [8.9, 4.64, 39.88], [8.75, 11.39, 39.64], [10.63, 7.88, 39.57], [6.21, 7.86, 39.56], [8.87, 2.23, 39.37], [5.18, 6.57, 39.21], [10.81, 6.29, 38.73], [9.3, 8.44, 38.5], [9.49, 5.27, 38.45], [9.44, 0.86, 38.41], [0.12, 8.6, 38.32], [6.86, 8.44, 38.12], [8.11, 6.13, 37.94], [7.8, 0.64, 37.61], [10.08, 11.08, 37.52], [4.42, 10.18, 37.29], [8.27, 7.77, 37.18], [6.94, 2.03, 37.19], [4.25, 7.64, 36.98], [7.94, 3.36, 36.91], [8.23, 9.35, 36.3], [9.63, 7.1, 36.13], [9.62, 10.31, 36.13], [3.73, 9.05, 36.02], [7.09, 7.12, 35.91], [6.36, 1.46, 35.66], [10.98, 9.38, 35.8], [5.35, 9.24, 35.21], [8.91, 4.58, 35.1], [9.02, 11.19, 34.82], [10.72, 7.7, 34.94], [6.36, 7.98, 34.64], [8.85, 2.14, 34.75], [5.34, 6.72, 34.04], [10.95, 6.07, 34.06], [10.32, 8.53, 33.55], [9.57, 5.15, 33.65], [9.38, 0.85, 33.73], [7.28, 8.67, 33.46], [8.39, 6.07, 32.96], [4.22, 9.97, 32.49], [5.69, 2.53, 52.66], [2.44, 7.36, 51.91], [4.45, 5.54, 51.74], [2.64, 2.0, 51.45], [0.92, 8.26, 51.47], [9.51, 2.19, 51.53], [1.81, 9.61, 50.85], [2.45, 3.69, 50.88], [3.84, 1.4, 50.33], [3.76, 4.78, 50.52], [9.21, 3.23, 50.09], [1.23, 1.4, 50.42], [0.46, 7.43, 50.04], [4.99, 3.77, 49.81], [11.04, 3.32, 49.86], [3.27, 10.69, 49.43], [2.9, 5.58, 49.24], [4.86, 2.16, 49.08], [0.3, 2.07, 49.19], [2.91, 8.14, 48.75], [11.0, 0.76, 48.83], [5.07, 0.55, 48.17], [3.46, 2.67, 48.06], [3.76, 11.26, 47.9], [3.57, 6.65, 47.93], [5.98, 2.85, 47.81], [0.98, 2.64, 47.77], [2.31, 0.35, 47.53], [1.93, 6.46, 47.14], [4.23, 5.23, 47.03], [10.26, 4.29, 46.86], [2.46, 2.01, 46.75], [1.06, 7.85, 46.7], [10.07, 1.76, 46.52], [2.07, 9.15, 46.38], [2.28, 3.6, 45.92], [3.8, 1.39, 45.72], [3.61, 4.59, 45.6], [9.52, 3.16, 45.55], [1.26, 1.26, 45.54], [0.39, 7.3, 45.28], [4.95, 3.67, 45.12], [11.19, 3.37, 44.82], [3.04, 10.5, 44.66], [2.9, 5.54, 44.42], [4.78, 2.02, 44.35], [0.36, 2.0, 44.34], [3.02, 8.08, 44.15], [11.03, 0.72, 43.99], [4.96, 0.41, 43.54], [3.45, 2.63, 43.33], [3.63, 11.13, 43.21], [3.58, 6.71, 43.17], [5.98, 2.75, 43.14], [1.01, 2.58, 42.9], [2.29, 0.34, 42.74], [1.91, 6.5, 42.43], [4.2, 5.23, 42.26], [10.19, 4.33, 42.03], [2.47, 1.99, 41.96], [1.03, 7.87, 41.94], [10.08, 1.78, 41.76], [2.07, 9.15, 41.6], [2.28, 3.6, 41.15], [3.8, 1.39, 40.94], [3.61, 4.59, 40.82], [9.52, 3.16, 40.78], [1.26, 1.26, 40.76], [0.39, 7.3, 40.5], [4.95, 3.67, 40.35], [11.19, 3.37, 40.04], [3.04, 10.5, 39.88], [2.9, 5.54, 39.64], [4.78, 2.02, 39.57], [0.36, 2.0, 39.56], [3.02, 8.08, 39.37], [11.03, 0.72, 39.21], [4.95, 0.44, 38.72], [3.43, 2.6, 38.52], [3.64, 11.12, 38.45], [3.6, 6.72, 38.41], [5.93, 2.74, 38.3], [1.0, 2.59, 38.11], [2.26, 0.28, 37.94], [1.96, 6.51, 37.61], [4.23, 5.22, 37.52], [10.26, 4.3, 37.32], [2.42, 1.93, 37.2], [1.11, 7.91, 37.17], [10.1, 1.78, 37.0], [2.11, 9.23, 36.85], [2.37, 3.5, 36.28], [3.77, 1.28, 36.13], [3.73, 4.52, 36.11], [9.54, 3.18, 36.07], [1.24, 1.24, 35.92], [0.56, 7.28, 35.67], [5.1, 3.58, 35.75], [11.16, 3.37, 35.26], [3.12, 10.52, 35.08], [3.12, 5.42, 34.83], [4.81, 1.93, 34.95], [0.43, 2.09, 34.71], [3.03, 8.07, 34.67], [11.18, 0.86, 34.0], [5.06, 0.42, 33.95], [4.23, 2.82, 33.6], [3.73, 11.09, 33.61], [3.58, 6.75, 33.68], [1.32, 2.88, 33.54], [2.48, 0.4, 33.03], [10.05, 3.91, 32.58]], "relaxed_positions_A": [[11.69, 0.04, 9.48], [11.22, 6.29, 7.82], [4.2, 10.08, 9.62], [1.63, 1.67, 9.6], [0.97, 6.69, 10.0], [4.99, 4.96, 10.02], [3.01, 5.8, 11.3], [0.17, 2.83, 11.2], [2.87, 0.05, 11.23], [11.61, 8.78, 11.31], [1.5, 4.37, 12.61], [4.19, 7.33, 12.8], [4.54, 1.49, 12.7], [1.46, 10.22, 12.87], [0.0, 0.0, 14.2], [2.93, 8.78, 14.2], [0.0, 5.85, 14.2], [2.93, 2.93, 14.2], [4.39, 10.25, 15.53], [1.32, 1.46, 15.67], [1.6, 7.32, 15.67], [4.39, 4.39, 15.8], [2.93, 5.85, 17.13], [0.0, 2.93, 17.13], [2.93, 0.0, 17.13], [0.0, 8.78, 17.13], [1.46, 4.39, 18.45], [4.25, 7.32, 18.59], [4.53, 1.46, 18.59], [1.46, 10.25, 18.73], [0.0, 0.0, 20.05], [2.93, 8.78, 20.05], [0.0, 5.85, 20.05], [2.93, 2.93, 20.05], [4.39, 10.25, 21.38], [1.32, 1.46, 21.52], [1.6, 7.32, 21.52], [4.39, 4.39, 21.65], [2.93, 5.85, 22.98], [0.0, 2.93, 22.98], [2.93, 0.0, 22.98], [0.0, 8.78, 22.98], [1.46, 4.39, 24.3], [4.25, 7.32, 24.44], [4.53, 1.46, 24.44], [1.46, 10.25, 24.58], [0.0, 0.0, 25.9], [2.93, 8.78, 25.9], [0.0, 5.85, 25.9], [2.93, 2.93, 25.9], [4.43, 10.23, 27.24], [1.3, 1.45, 27.28], [1.57, 7.27, 27.48], [4.39, 4.4, 27.48], [3.11, 5.94, 28.94], [0.14, 2.87, 28.89], [2.84, 11.67, 28.74], [11.66, 8.88, 28.86], [2.18, 3.74, 30.15], [4.52, 7.19, 30.47], [4.09, 1.96, 29.95], [1.26, 10.48, 30.49], [3.15, 9.08, 30.97], [2.8, 2.25, 32.21], [5.84, 0.04, 9.48], [5.37, 6.29, 7.82], [10.06, 10.08, 9.62], [7.48, 1.67, 9.6], [6.82, 6.69, 10.0], [10.84, 4.96, 10.02], [8.87, 5.8, 11.3], [6.02, 2.83, 11.2], [8.72, 0.05, 11.23], [5.76, 8.78, 11.31], [7.35, 4.37, 12.61], [10.04, 7.33, 12.8], [10.39, 1.49, 12.7], [7.31, 10.22, 12.87], [5.85, 0.0, 14.2], [8.78, 8.78, 14.2], [5.85, 5.85, 14.2], [8.78, 2.93, 14.2], [10.24, 10.25, 15.53], [7.18, 1.46, 15.67], [7.45, 7.32, 15.67], [10.24, 4.39, 15.8], [8.78, 5.85, 17.13], [5.85, 2.93, 17.13], [8.78, 0.0, 17.13], [5.85, 8.78, 17.13], [7.31, 4.39, 18.45], [10.1, 7.32, 18.59], [10.38, 1.46, 18.59], [7.31, 10.25, 18.73], [5.85, 0.0, 20.05], [8.78, 8.78, 20.05], [5.85, 5.85, 20.05], [8.78, 2.93, 20.05], [10.24, 10.25, 21.38], [7.18, 1.46, 21.52], [7.45, 7.32, 21.52], [10.24, 4.39, 21.65], [8.78, 5.85, 22.98], [5.85, 2.93, 22.98], [8.78, 0.0, 22.98], [5.85, 8.78, 22.98], [7.31, 4.39, 24.3], [10.1, 7.32, 24.44], [10.38, 1.46, 24.44], [7.31, 10.25, 24.58], [5.85, 0.0, 25.9], [8.78, 8.78, 25.9], [5.85, 5.85, 25.9], [8.78, 2.93, 25.9], [10.28, 10.25, 27.14], [7.18, 1.45, 27.4], [7.43, 7.29, 27.29], [10.28, 4.41, 27.59], [8.63, 5.86, 28.85], [6.08, 3.15, 28.78], [8.89, 11.7, 28.78], [5.87, 8.7, 28.85], [6.97, 4.74, 30.43], [9.49, 7.9, 30.12], [10.53, 1.35, 30.4], [7.84, 9.77, 30.32], [8.8, 7.96, 32.42], [8.93, 3.28, 30.82], [11.55, 8.36, 52.65], [8.3, 1.49, 51.9], [10.31, 11.38, 51.74], [8.5, 7.83, 51.44], [6.78, 2.38, 51.47], [3.67, 8.03, 51.52], [7.67, 3.74, 50.84], [8.31, 9.52, 50.87], [9.7, 7.24, 50.33], [9.62, 10.62, 50.51], [3.36, 9.06, 50.09], [7.08, 7.23, 50.41], [6.32, 1.55, 50.03], [10.84, 9.61, 49.8], [5.19, 9.16, 49.85], [9.13, 4.82, 49.42], [8.76, 11.42, 49.23], [10.72, 7.99, 49.07], [6.16, 7.9, 49.19], [8.77, 2.27, 48.75], [5.15, 6.59, 48.82], [10.93, 6.39, 48.16], [9.32, 8.51, 48.05], [9.62, 5.38, 47.89], [9.43, 0.77, 47.92], [0.14, 8.68, 47.8], [6.84, 8.47, 47.76], [8.17, 6.19, 47.52], [7.79, 0.58, 47.13], [10.09, 11.06, 47.02], [4.42, 10.12, 46.85], [8.32, 7.85, 46.74], [6.92, 1.98, 46.69], [4.23, 7.59, 46.52], [7.93, 3.28, 46.37], [8.14, 9.44, 45.92], [9.66, 7.23, 45.71], [9.47, 10.43, 45.59], [3.68, 8.99, 45.54], [7.12, 7.1, 45.53], [6.25, 1.42, 45.27], [10.81, 9.51, 45.12], [5.35, 9.21, 44.81], [8.9, 4.62, 44.65], [8.76, 11.37, 44.41], [10.63, 7.86, 44.34], [6.22, 7.84, 44.33], [8.88, 2.21, 44.14], [5.19, 6.55, 43.98], [10.82, 6.25, 43.53], [9.31, 8.47, 43.32], [9.49, 5.25, 43.2], [9.44, 0.84, 43.16], [0.14, 8.59, 43.13], [6.86, 8.41, 42.89], [8.15, 6.18, 42.73], [7.77, 0.63, 42.42], [10.06, 11.06, 42.26], [4.35, 10.17, 42.02], [8.33, 7.83, 41.96], [6.89, 1.99, 41.94], [4.23, 7.62, 41.75], [7.93, 3.28, 41.59], [8.14, 9.44, 41.14], [9.66, 7.23, 40.93], [9.47, 10.43, 40.81], [3.68, 8.99, 40.77], [7.12, 7.1, 40.75], [6.25, 1.42, 40.49], [10.81, 9.51, 40.34], [5.35, 9.21, 40.03], [8.9, 4.62, 39.87], [8.76, 11.37, 39.63], [10.63, 7.86, 39.56], [6.22, 7.84, 39.55], [8.88, 2.21, 39.37], [5.19, 6.55, 39.21], [10.81, 6.26, 38.75], [9.3, 8.42, 38.53], [9.49, 5.25, 38.44], [9.45, 0.84, 38.38], [0.13, 8.57, 38.33], [6.88, 8.43, 38.13], [8.1, 6.12, 37.96], [7.8, 0.63, 37.62], [10.08, 11.07, 37.52], [4.42, 10.15, 37.3], [8.28, 7.76, 37.17], [6.94, 2.02, 37.17], [4.26, 7.63, 36.98], [7.94, 3.33, 36.91], [8.25, 9.34, 36.32], [9.65, 7.08, 36.19], [9.64, 10.3, 36.11], [3.74, 9.04, 36.0], [7.1, 7.12, 35.93], [6.36, 1.42, 35.67], [11.0, 9.35, 35.83], [5.36, 9.22, 35.23], [8.92, 4.57, 35.11], [9.02, 11.18, 34.82], [10.7, 7.66, 34.94], [6.39, 7.98, 34.63], [8.85, 2.12, 34.73], [5.37, 6.71, 34.06], [10.92, 6.07, 34.06], [10.25, 8.54, 33.61], [9.51, 5.16, 33.62], [9.42, 0.83, 33.71], [7.3, 8.71, 33.49], [8.32, 6.16, 33.08], [4.18, 9.92, 32.5], [5.7, 2.51, 52.65], [2.45, 7.34, 51.9], [4.46, 5.52, 51.74], [2.65, 1.98, 51.44], [0.93, 8.24, 51.47], [9.52, 2.18, 51.52], [1.82, 9.59, 50.84], [2.46, 3.67, 50.87], [3.84, 1.38, 50.33], [3.77, 4.76, 50.51], [9.22, 3.21, 50.09], [1.23, 1.38, 50.41], [0.47, 7.41, 50.03], [4.99, 3.76, 49.8], [11.04, 3.31, 49.85], [3.28, 10.68, 49.42], [2.91, 5.56, 49.23], [4.87, 2.14, 49.07], [0.31, 2.05, 49.19], [2.92, 8.13, 48.75], [11.0, 0.74, 48.82], [5.08, 0.53, 48.16], [3.47, 2.65, 48.05], [3.76, 11.24, 47.89], [3.58, 6.63, 47.92], [5.99, 2.83, 47.8], [0.99, 2.62, 47.76], [2.32, 0.34, 47.52], [1.94, 6.44, 47.13], [4.24, 5.21, 47.02], [10.27, 4.27, 46.85], [2.47, 1.99, 46.74], [1.07, 7.84, 46.69], [10.08, 1.74, 46.52], [2.08, 9.14, 46.37], [2.29, 3.58, 45.92], [3.81, 1.37, 45.71], [3.62, 4.58, 45.59], [9.53, 3.14, 45.54], [1.27, 1.24, 45.53], [0.4, 7.28, 45.27], [4.96, 3.65, 45.12], [11.2, 3.36, 44.81], [3.05, 10.48, 44.65], [2.91, 5.52, 44.41], [4.78, 2.01, 44.34], [0.37, 1.99, 44.33], [3.03, 8.06, 44.14], [11.04, 0.7, 43.98], [4.97, 0.4, 43.53], [3.46, 2.61, 43.32], [3.64, 11.11, 43.2], [3.59, 6.69, 43.16], [5.99, 2.74, 43.13], [1.01, 2.56, 42.89], [2.3, 0.32, 42.73], [1.92, 6.48, 42.42], [4.21, 5.21, 42.26], [10.2, 4.32, 42.02], [2.48, 1.97, 41.96], [1.04, 7.85, 41.94], [10.08, 1.76, 41.75], [2.08, 9.14, 41.59], [2.29, 3.58, 41.14], [3.81, 1.37, 40.93], [3.62, 4.58, 40.81], [9.53, 3.14, 40.77], [1.27, 1.24, 40.75], [0.4, 7.28, 40.49], [4.96, 3.65, 40.34], [11.2, 3.36, 40.03], [3.05, 10.48, 39.87], [2.91, 5.52, 39.63], [4.78, 2.01, 39.56], [0.37, 1.99, 39.55], [3.03, 8.06, 39.37], [11.04, 0.7, 39.21], [4.95, 0.42, 38.74], [3.43, 2.58, 38.54], [3.63, 11.1, 38.43], [3.61, 6.71, 38.37], [5.95, 2.71, 38.32], [1.02, 2.59, 38.12], [2.25, 0.28, 37.97], [1.96, 6.5, 37.62], [4.23, 5.21, 37.51], [10.25, 4.28, 37.31], [2.43, 1.92, 37.19], [1.11, 7.9, 37.16], [10.11, 1.77, 37.0], [2.11, 9.21, 36.85], [2.39, 3.49, 36.3], [3.79, 1.25, 36.19], [3.75, 4.5, 36.08], [9.54, 3.17, 36.04], [1.25, 1.25, 35.94], [0.55, 7.25, 35.68], [5.11, 3.54, 35.78], [11.17, 3.34, 35.26], [3.12, 10.5, 35.09], [3.16, 5.4, 34.8], [4.8, 1.87, 34.95], [0.45, 2.08, 34.7], [3.04, 8.04, 34.67], [11.19, 0.81, 34.07], [5.05, 0.38, 33.97], [4.17, 2.79, 33.66], [3.7, 11.06, 33.59], [3.63, 6.76, 33.65], [1.32, 2.86, 33.52], [2.46, 0.39, 33.08], [10.0, 3.96, 32.55]], "largest_force_eV_per_A": 0.127}, "notes_on_the_results": {"known_limit": "Our DFT code often warns that a k-mesh, which is shifted off Γ, lacks the crystal's symmetry. For 107 bulk crystals with that warning, the HSE06 gaps were within 0.1 eV of VASP's. Its effect on the slabs is untested. ", "warnings": ["ZnSnAs₂'s bare levels, and so the dipole, are those of its partly filled plane, and may be far from a real surface's. So may the line-up, where the crystals hardly bond.", "As₂O₅'s bare levels, and so the dipole, are those of its partly filled plane, and may be far from a real surface's. So may the line-up, where the crystals hardly bond.", "In r²SCAN's narrower gaps the two crystals' bands overlap, so charge that passes between them may make the offsets too small.", "Relaxation hadn't settled in the joined cell (0.13 eV/Å)."]}, "run_times": ["structure search with the learned potential PET-MAD and D3 (352 atoms): 3,633 s on 16 vCPUs (AMD EPYC).", "r²SCAN+rVV10 potentials and edges of a bulk crystal in our DFT code, 2 runs (8 to 28 atoms): 6 to 23 s each on 16 vCPUs (AMD EPYC, Intel Xeon).", "HSE06 band edges of a bulk crystal in our DFT code (8 atoms): 9 s on 16 vCPUs (AMD EPYC).", "HSE06 band edges of a bulk crystal in our DFT code (28 atoms): 14 s on 60 vCPUs (AMD EPYC).", "r²SCAN+rVV10 relaxation of a slab in our DFT code, 13 runs (128 to 352 atoms): 404 to 4,369 s each on 16 vCPUs (Intel Xeon).", "r²SCAN+rVV10 single point of a slab in our DFT code, 7 runs (128 to 352 atoms): 149 to 1,118 s each on 16 vCPUs (Intel Xeon)."]}